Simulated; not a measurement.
{"material": "amorphous As₂₇Ge₇Se₅₆.₁Te₉.₉", "family": "chalcogenide glasses", "design": {"Ge": 7, "As": 27, "Sb": 0, "Si": 0, "Ga": 0, "chalcogens": {"Se": 85, "Te": 15}}, "nominal_atomic_percent": {"As": 27, "Ge": 7, "Se": 56.1, "Te": 9.9}, "method": "One small cell of this glass, which a learned potential quenched from the melt. r²SCAN-D3 in the DFT code relaxed the atoms without spin, in a cell whose volume the potential had set, and HSE06 was run on the result. A gap lies between a cell's highest filled and lowest empty levels at Γ. The gap without tail states leaves about four orbitals per hundred atoms out of each band. The formation energy is from the elements' crystals, with no correction. The quench is many orders of magnitude faster than any real melt's, and the glass has no hydrogen or pores, so a deposited film may be denser or lighter. This composition may crystallise or unmix when it is really melted. In tests r²SCAN-D3 lowered the potential's resting cells by 20 to 75 meV/atom, so the potential's structures are approximate.", "check_against_measurements": "None of these values has been checked against measurements.", "atoms_in_the_cell": {"As": 22, "Ge": 6, "Se": 46, "Te": 8}, "shows_crystalline_order": false, "formation_energy_ev_per_atom": -0.04, "r2scan_gap_ev": 1.177, "r2scan_gap_without_tail_states_ev": 1.648, "hse06_gap_ev": 1.679, "hse06_gap_without_tail_states_ev": 2.174, "relaxation": {"converged": true, "steps": 31, "energy_change_ev": -2.889, "largest_force_left_ev_per_angstrom": 0.049}, "structure_from_the_learned_potential": {"cubic_cell_side_angstrom": 13.705, "positions_angstrom": {"As": [[8.297, 10.032, 13.033], [2.659, 11.485, 8.594], [0.737, 4.296, 3.918], [8.297, 3.624, 12.991], [8.421, 11.808, 3.499], [11.332, 2.266, 11.917], [11.974, 10.508, 6.257], [12.978, 12.967, 8.002], [1.558, 7.187, 10.82], [13.597, 6.258, 2.574], [8.554, 12.408, 10.425], [0.251, 11.035, 9.327], [9.235, 6.403, 2.141], [12.297, 5.697, 8.419], [10.965, 9.11, 3.192], [6.284, 13.605, 8.281], [6.874, 4.705, 5.994], [9.01, 1.537, 6.145], [4.078, 13.461, 11.241], [0.977, 4.947, 8.393], [1.599, 7.586, 13.306], [2.086, 7.364, 3.12]], "Ge": [[0.089, 0.164, 11.92], [4.669, 10.964, 3.053], [3.257, 9.788, 5.481], [10.622, 3.635, 3.744], [2.116, 12.392, 0.69], [9.265, 8.104, 10.624]], "Se": [[5.103, 8.927, 4.222], [6.094, 4.843, 2.277], [3.629, 12.082, 4.894], [11.791, 11.276, 2.46], [10.187, 5.504, 5.211], [7.146, 8.353, 11.632], [8.671, 2.261, 3.874], [11.628, 3.378, 8.2], [3.376, 9.305, 7.801], [8.606, 9.417, 3.687], [3.657, 0.312, 13.596], [0.508, 5.562, 0.334], [6.495, 12.097, 2.07], [0.852, 13.247, 2.52], [10.563, 8.082, 1.026], [1.968, 3.249, 2.117], [5.991, 3.11, 12.536], [10.804, 11.942, 7.812], [7.917, 0.949, 9.706], [13.211, 1.905, 13.428], [1.161, 9.111, 4.513], [7.129, 11.391, 8.759], [3.243, 10.368, 1.22], [7.139, 12.066, 12.348], [9.828, 12.178, 1.56], [2.613, 5.791, 4.824], [7.158, 0.017, 6.016], [5.524, 2.846, 1.139], [9.252, 7.953, 8.24], [13.618, 12.223, 5.787], [12.512, 2.355, 4.103], [3.906, 6.863, 13.262], [3.586, 11.141, 10.801], [11.722, 0.173, 10.739], [7.244, 6.29, 0.729], [9.388, 1.449, 13.089], [13.309, 9.268, 7.887], [3.962, 6.891, 10.882], [4.55, 3.279, 9.095], [10.617, 4.506, 1.508], [8.045, 3.303, 7.511], [8.73, 4.469, 10.756], [0.401, 11.734, 12.88], [0.166, 2.723, 7.87], [0.99, 4.852, 10.796], [10.263, 10.069, 11.557]], "Te": [[5.55, 5.711, 8.066], [1.927, 0.908, 10.206], [10.588, 6.033, 11.51], [3.578, 2.165, 7.072], [6.783, 8.288, 7.703], [12.465, 6.378, 5.845], [2.651, 1.157, 3.42], [5.052, 3.084, 4.91]]}}, "structure_relaxed_by_dft": {"cubic_cell_side_angstrom": 13.705, "positions_angstrom": {"As": [[8.034, 10.184, 12.75], [2.776, 11.384, 8.557], [0.564, 3.957, 3.991], [8.332, 3.617, 12.835], [8.51, 12.081, 3.648], [11.533, 2.011, 11.763], [12.348, 10.233, 6.284], [13.268, 12.806, 7.978], [0.738, 6.838, 10.946], [13.618, 6.064, 2.817], [8.508, 12.658, 10.059], [0.444, 10.934, 9.448], [8.834, 6.54, 2.159], [12.031, 5.207, 8.493], [10.949, 9.065, 3.358], [6.044, 0.133, 8.135], [6.826, 5.374, 6.663], [8.688, 1.989, 6.172], [4.204, 13.45, 11.172], [0.805, 4.765, 8.399], [1.304, 7.282, 13.335], [2.277, 6.895, 3.208]], "Ge": [[0.17, 13.548, 12.078], [4.934, 10.76, 3.069], [3.434, 9.592, 5.443], [10.456, 3.976, 3.682], [2.412, 12.185, 0.71], [9.339, 8.259, 10.618]], "Se": [[5.265, 8.671, 4.184], [5.448, 5.334, 1.676], [3.916, 11.88, 4.914], [11.868, 11.18, 2.688], [10.226, 5.935, 5.056], [7.067, 8.611, 11.089], [8.417, 2.778, 3.925], [11.57, 2.908, 8.211], [3.504, 9.191, 7.776], [9.006, 9.872, 4.506], [3.922, 0.084, 13.56], [0.244, 5.352, 0.521], [6.719, 11.829, 2.001], [1.127, 13.136, 2.45], [10.062, 8.37, 1.213], [1.897, 3.132, 2.152], [5.993, 3.008, 12.473], [11.094, 11.886, 7.495], [7.66, 1.176, 9.586], [13.096, 1.475, 13.592], [1.396, 8.741, 4.469], [7.293, 11.77, 8.152], [3.531, 10.153, 1.239], [7.157, 12.304, 12.053], [10.021, 12.212, 1.748], [3.008, 5.908, 5.345], [6.493, 1.033, 5.907], [5.863, 3.055, 1.094], [9.724, 8.048, 8.258], [0.42, 11.799, 5.902], [12.263, 2.53, 3.933], [3.606, 6.637, 12.813], [3.949, 11.105, 10.669], [11.866, 13.48, 10.803], [7.055, 6.569, 0.508], [9.386, 1.416, 12.677], [13.304, 9.088, 8.242], [3.013, 7.709, 10.77], [4.556, 2.996, 8.958], [10.345, 4.759, 1.462], [8.425, 3.917, 7.647], [9.184, 4.553, 10.759], [0.7, 11.416, 12.978], [0.223, 2.594, 7.553], [1.067, 4.459, 10.803], [10.207, 10.225, 11.637]], "Te": [[5.123, 5.443, 8.673], [1.9, 0.691, 10.317], [10.542, 6.369, 11.929], [3.077, 2.264, 6.935], [7.377, 7.932, 7.383], [12.506, 6.202, 6.066], [2.725, 1.114, 3.499], [4.439, 3.79, 5.09]]}}, "run_times": ["a learned potential's quench at 0.5 K/ps in LAMMPS, 4 melts to a run, 4 runs (399 to 401 atoms): 4,394 to 4,482 s each on 4 vCPUs (Intel Xeon).", "a learned potential's quench of 6 small cells in LAMMPS (82 atoms): 174 s on 4 vCPUs (Intel Xeon).", "r²SCAN-D3 relaxation, 6 runs (80 to 82 atoms): 172 to 511 s each on 16 vCPUs (AMD EPYC, Intel Xeon).", "r²SCAN-D3 single point, 6 runs (80 to 82 atoms): 11 to 19 s each on 16 vCPUs (AMD EPYC, Intel Xeon).", "HSE06 single point, 6 runs (80 to 82 atoms): 28 to 48 s each on 16 vCPUs (AMD EPYC, Intel Xeon)."]}